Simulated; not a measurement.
{"series": "Adsorption of the methylaluminium chlorides on Ge(110), with one H on each top Ge atom", "what_changes": "the number of Cl", "about": "These values are gathered from the members' own records, and the series may have further members that aren't given here. A pair of members is compared in the methods that have both. The methods disagree on it if two put it in opposite orders, each by more than any stated margin, and it's otherwise too close to tell if one is within that margin. Signs are counted likewise. A percentage is null where the mean size is within the margin. Agreement between methods doesn't show that they're right.", "quantities": [{"quantity": "adsorption energy, in eV", "methods_and_checks": ["Plane-wave PAW DFT, with one adsorbate in a periodic slab's cell. A learned potential proposed the poses, r²SCAN+rVV10 relaxed the best, and the other functionals took its lowest structure, which they relaxed again on metals and left as it was elsewhere, so another form may be lower in them. Each value is for the lowest structure found in which the adsorbate stays whole, counted from the clean slab and the free adsorbate, and is negative for binding. A member that reacted in every start, or in effect in its lowest structure, is missing. Reactions weren't searched for and no barrier was calculated, so a member with no remark on a lower product may be only metastable too. Members can also differ in their cell, as each one's coverage shows, and unlike surfaces in their slab's thickness and in how fully they're ended."], "members": [{"member": "AlMe3", "note": "0.7 per nm²; Al partly bonded to the surface's H at 2.08 Å; counted from the monomer, though its vapour can be largely dimers; its class is unchecked against measurements", "r²SCAN+rVV10": -0.48, "rev-vdW-DF2": -0.45, "RPBE-D3": -0.46, "HSE06-D3": -0.59, "ωB97M-V": -0.5}, {"member": "AlMe2Cl", "note": "0.7 per nm²; Al partly bonded to the surface's H at 2.00 Å; counted from the monomer, though its vapour can be largely dimers; its class is unchecked against measurements", "r²SCAN+rVV10": -0.55, "rev-vdW-DF2": -0.51, "RPBE-D3": -0.53, "HSE06-D3": -0.67, "ωB97M-V": -0.56}, {"member": "AlCl3", "note": "0.7 per nm²; Al partly bonded to the surface's H at 1.83 Å; counted from the monomer, though its vapour can be largely dimers; its class is unchecked against measurements", "r²SCAN+rVV10": -0.76, "rev-vdW-DF2": -0.72, "RPBE-D3": -0.76, "HSE06-D3": -0.91, "ωB97M-V": -0.74}], "agreement": {"margin": 0.05, "all methods": {"on_each_member's_sign": {"agree": 3, "disagree": 0}, "on_each_pair's_order": {"agree": 3, "disagree": 0}}, "rev-vdW-DF2 against r²SCAN+rVV10": {"on_each_member's_sign": {"agree": 3, "disagree": 0}, "on_each_pair's_order": {"agree": 3, "disagree": 0}, "mean_difference": 0.0367, "mean_absolute_difference_as_percent_of_the_mean_size": 6.1, "mean_absolute_difference_in_changes_between_members_as_percent_of_their_mean_size": 3.6}, "RPBE-D3 against r²SCAN+rVV10": {"on_each_member's_sign": {"agree": 3, "disagree": 0}, "on_each_pair's_order": {"agree": 3, "disagree": 0}, "mean_difference": 0.0133, "mean_absolute_difference_as_percent_of_the_mean_size": 2.2, "mean_absolute_difference_in_changes_between_members_as_percent_of_their_mean_size": 7.1}, "HSE06-D3 against r²SCAN+rVV10": {"on_each_member's_sign": {"agree": 3, "disagree": 0}, "on_each_pair's_order": {"agree": 3, "disagree": 0}, "mean_difference": -0.127, "mean_absolute_difference_as_percent_of_the_mean_size": 21.2, "mean_absolute_difference_in_changes_between_members_as_percent_of_their_mean_size": 14.3}, "ωB97M-V against r²SCAN+rVV10": {"on_each_member's_sign": {"agree": 3, "disagree": 0}, "on_each_pair's_order": {"agree": 3, "disagree": 0}, "mean_difference": -0.00333, "mean_absolute_difference_as_percent_of_the_mean_size": 2.8, "mean_absolute_difference_in_changes_between_members_as_percent_of_their_mean_size": 14.3}}}]}